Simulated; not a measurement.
{"property": "ideal tensile strength", "host": "Mo5Si3", "host_structure": "W5Si3-type", "load": "tension along [0 0 1]", "series": ["Ideal strengths of W5Si3-type Mo5Si3", "The ideal strength of W5Si3-type crystals in tension along [0 0 1]"], "definition": "The crystal is stretched along [0 0 1], which is z, with its atoms and the other five stresses relaxed. The x axis is along [1 0 0]. The ideal strength is the first peak of the true stress against the engineering strain, along a path that keeps the cell's periodicity and the symmetry that the load leaves. It is an upper bound for a crystal with no defects, and real ones usually fail far below it.", "method": "r²SCAN, PBEsol and RPBE each relaxed the crystal and followed its own path, in VASP 6.6.1 (a patched build), in a cell of 16 atoms with 375 k-points and Methfessel–Paxton smearing of 0.2 eV. All values are from plane waves to 600 eV and the PAW datasets Mo_sv_GW and Si. Stresses were corrected for the basis's Pulay stress. An optimiser of ours relaxed whatever the load's symmetry leaves free, until what was left should change the stress by about 1% or 0.02 GPa, though a point, even the peak, can be some 6% high where the crystal is about to give way. The highest point was then nudged, within that symmetry, and relaxed again more tightly. A fall of under 2% or 0.12 GPa isn't counted as a peak. The peak is the highest calculated point, so its strain can be off by half a step, and its stress can be about 2% low. The runs had no spin, and at the highest stress a start from parallel moments found no lower state. r²SCAN's path was tested near its highest stress, and further back if it was unstable there. The test took the phonons by finite displacements (Phonopy), at the 2 wavevectors of a supercell of 32 atoms with 96 k-points, and long waves in every direction from the elastic constants under that stress. It misses instabilities at other wavevectors, and any that has healed by that strain. Wavevectors are in the conventional cell's reciprocal vectors. A long wave's stiffness isn't given where a phonon at Γ is imaginary. There is no spin–orbit coupling, zero-point motion or temperature.", "known_errors": "On the cases calculated so far, the main method missed its check against published measurements, most of them taken from abstracts or at second hand: the limit in tension should be at least the strength of the best whiskers, nanowires and sheets, and was 2.4 times that at the median of 31 axes. But it was over 10% below in 5, mostly fcc metals along [1 1 0], whose measurements are themselves doubtful. Over all, the order was right in 84% of the pairs whose measurements differ by over 30%. In a sample of cases, a finer k-mesh with less smearing moved most peaks by under 1%, but several metals' by up to 7%. Where a curve pauses, the mesh can also decide whether that pause counts as the first peak, and so change the value severalfold. Single points in a second code, our DFT code, on the same structures gave most peak stresses within 2%, and all over 1 GPa within 6%. A metal's first slope is less certain than its peak. ", "peak_stress_GPa": {"r2SCAN": 29.6, "PBEsol": 31.5, "RPBE": 27.4}, "agreement": "The methods span 4.1 GPa, or 14% of their mean size.", "strain_at_the_peak_percent": {"r2SCAN": 37.5, "PBEsol": 37.5, "RPBE": 37.5}, "how_the_path_ends": {"r2SCAN, PBEsol and RPBE": "The stress passes through a smooth peak."}, "earlier_instability": "In r²SCAN the path becomes unstable at about 9.8% strain and 22.3 GPa, which is 75% of its highest stress, by a soft phonon at q = (1, 0, 0). Beyond that the crystal would leave this path. It may fail there, or turn into a less symmetric form that carries more, which wasn't followed.", "peak_stress_over_modulus_under_this_load_r2SCAN": 0.084, "unstrained_crystal": {"space_group": "I4/mcm (140)", "conventional_cell_to_which_the_indices_refer": {"r2SCAN": {"a_ang": 9.641, "c_ang": 4.894}, "PBEsol": {"a_ang": 9.608, "c_ang": 4.872}, "RPBE": {"a_ang": 9.722, "c_ang": 4.941}}, "modulus_under_this_load_from_the_elastic_constants_r2SCAN_GPa": 352, "the_same_from_a_parabola_through_the_path's_first_three_points_r2SCAN_GPa": 356, "structure_r2SCAN": {"cell_ang": [[-4.821, 4.821, 2.447], [4.821, -4.821, 2.447], [4.821, 4.821, -2.447]], "atoms_ang": ["Mo 0.000 4.821 1.224", "Mo 4.821 0.000 1.224", "Mo 0.741 2.160 0.000", "Mo 4.079 2.661 2.447", "Mo 7.482 0.741 0.000", "Mo -2.661 4.079 2.447", "Mo -0.741 2.160 2.447", "Mo 5.562 2.661 0.000", "Mo 2.160 0.741 2.447", "Mo 2.661 4.079 0.000", "Si 0.000 0.000 1.224", "Si 0.000 0.000 3.671", "Si 1.612 6.433 0.000", "Si 3.209 -1.612 2.447", "Si 3.209 1.612 0.000", "Si 1.612 3.209 2.447"]}}, "path_r2SCAN": {"columns": ["strain_percent", "stress_GPa", "energy_meV_per_atom", "volume_change_percent", "strain_along_x_percent", "strain_along_y_percent", "the_Mo–Mo_bond_that_stretches_most_ang"], "rows": ["0.0 | 0.0 | 0.0 | 0.0 | 0.0 | 0.0 | 2.447", "1.0 | 3.42 | 1.5 | 0.5 | -0.2 | -0.2 | 2.472", "2.5 | 8.04 | 9.2 | 1.4 | -0.6 | -0.6 | 2.508", "5.0 | 14.3 | 33.9 | 2.7 | -1.1 | -1.1 | 2.569", "7.5 | 19.1 | 70.1 | 4.0 | -1.6 | -1.6 | 2.631", "10.0 | 22.6 | 114.8 | 5.4 | -2.1 | -2.1 | 2.692", "12.5 | 24.7 | 164.9 | 6.7 | -2.6 | -2.6 | 2.753", "15.0 | 25.7 | 217.6 | 7.9 | -3.1 | -3.1 | 2.814", "17.5 | 26.6 | 271.9 | 9.2 | -3.6 | -3.6 | 2.875", "20.0 | 27.5 | 327.5 | 10.6 | -4.0 | -4.0 | 2.937", "22.5 | 28.0 | 384.1 | 12.0 | -4.4 | -4.4 | 2.998", "25.0 | 28.3 | 441.0 | 13.3 | -4.8 | -4.8 | 3.059", "27.5 | 28.7 | 498.2 | 14.8 | -5.1 | -5.1 | 3.12", "30.0 | 28.9 | 555.6 | 16.2 | -5.4 | -5.4 | 3.181", "32.5 | 29.3 | 613.3 | 17.7 | -5.7 | -5.7 | 3.242", "35.0 | 29.5 | 671.1 | 19.3 | -6.0 | -6.0 | 3.304", "37.5 | 29.6 | 728.9 | 20.7 | -6.3 | -6.3 | 3.365", "40.0 | 29.5 | 786.4 | 22.3 | -6.6 | -6.6 | 3.426", "42.5 | 29.3 | 843.2 | 23.7 | -6.8 | -6.8 | 3.487", "45.0 | 28.8 | 899.0 | 25.1 | -7.1 | -7.1 | 3.548"]}, "tests_of_stability_r2SCAN": {"columns": ["strain_percent", "lowest_phonon", "stiffness_of_the_softest_long_wave_GPa"], "rows": ["10.0 | 0.50i THz at q = (1, 0, 0) | 39.0", "12.5 | 2.27i THz at q = (1, 0, 0) | –", "15.0 | 2.96i THz at q = (1, 0, 0) | –", "17.5 | 3.35i THz at q = (1, 0, 0) | –", "27.5 | 3.93i THz at Γ | –"]}, "path_PBEsol_strain_percent_and_stress_GPa": "0.0 0.0; 1.0 3.42; 2.5 8.02; 5.0 14.3; 7.5 19.0; 10.0 22.5; 12.5 24.8; 15.0 26.2; 17.5 27.4; 20.0 28.5; 22.5 29.3; 25.0 30.0; 27.5 30.4; 30.0 30.8; 32.5 31.1; 35.0 31.4; 37.5 31.5; 40.0 31.5; 42.5 31.1; 45.0 30.4", "path_RPBE_strain_percent_and_stress_GPa": "0.0 0.0; 1.0 3.06; 2.5 7.15; 5.0 12.7; 7.5 16.8; 10.0 19.8; 12.5 21.7; 15.0 22.9; 17.5 23.9; 20.0 24.9; 22.5 25.5; 25.0 26.0; 27.5 26.4; 30.0 26.7; 32.5 27.0; 35.0 27.3; 37.5 27.4; 40.0 27.4; 42.5 27.1; 45.0 26.5", "at_the_highest_stress_r2SCAN": {"space_group": "I4/mcm (140)", "stresses_xx_yy_zz_yz_xz_xy_GPa_tension_positive": [-0.02, -0.02, 29.6, 0.0, 0.0, 0.0], "bonds_in_the_cell_with_their_lengths_unstrained_and_here_ang": ["2 Mo–Mo: 2.45 to 3.36", "2 Si–Si: 2.45 to 3.36", "16 Mo–Si: 2.80 to 3.63", "8 Mo–Mo: 2.86 to 3.64", "16 Mo–Mo: 3.02 to 3.14", "16 Mo–Si: 2.59 to 2.67", "8 Mo–Si: 2.53 to 2.52", "8 Mo–Si: 2.59 to 2.57", "4 Mo–Mo: 2.72 to 2.65", "8 Mo–Si: 2.58 to 2.38"], "structure": {"cell_ang": [[-4.517, 4.517, 3.365], [4.517, -4.517, 3.365], [4.517, 4.517, -3.365]], "atoms_ang": ["Mo 0.000 4.517 1.682", "Mo 4.517 0.000 1.682", "Mo 0.688 1.954 0.000", "Mo 3.829 2.564 3.365", "Mo 7.081 0.688 0.000", "Mo -2.564 3.829 3.365", "Mo -0.688 1.954 3.365", "Mo 5.206 2.564 0.000", "Mo 1.954 0.688 3.365", "Mo 2.564 3.829 0.000", "Si 0.000 0.000 1.682", "Si 0.000 0.000 5.047", "Si 1.378 5.896 0.000", "Si 3.139 -1.378 3.365", "Si 3.139 1.378 0.000", "Si 1.378 3.139 3.365"]}}, "run_times": ["r²SCAN relaxation of the crystal, in VASP (16 atoms): 2,034 s on 32 vCPUs (AMD EPYC).", "r²SCAN relaxations along the path, in VASP, 4 runs (16 atoms): 878 to 1,309 s each on 32 vCPUs (AMD EPYC, Intel Xeon).", "r²SCAN single point at the peak, and a trial of moments, in VASP (16 atoms): 955 s on 32 vCPUs (AMD EPYC).", "r²SCAN phonons and stiffness of the unstrained crystal, in VASP (32 atoms): 9,907 s on 32 vCPUs (AMD EPYC).", "r²SCAN phonons and stiffness of the strained crystal, in VASP, 5 runs (32 atoms): 8,798 to 14,191 s each on 32 vCPUs (AMD EPYC, Intel Xeon).", "PBEsol relaxation of the crystal, in VASP (16 atoms): 328 s on 32 vCPUs (Intel Xeon).", "PBEsol relaxations along the path, in VASP, 2 runs (16 atoms): 1,082 to 1,358 s each on 32 vCPUs (AMD EPYC).", "RPBE relaxation of the crystal, in VASP (16 atoms): 290 s on 32 vCPUs (AMD EPYC).", "RPBE relaxations along the path, in VASP, 2 runs (16 atoms): 936 to 1,266 s each on 32 vCPUs (AMD EPYC)."]}